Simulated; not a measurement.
{"material": "Fm-3m ScSb(100) on I-42d AgGaSe₂(110)", "family": "metals on semiconductors and insulators", "design": {"substrate": "AgGaSe2", "film": "ScSb", "fit": 1}, "method": "One abrupt interface between two stoichiometric slabs in vacuum, at 0 K, with the film strained to the substrate. Indices are on the axes of each space group's standard setting. Each crystal was relaxed beforehand in r²SCAN+rVV10 in VASP. The learned potential PET-MAD ranked its faces and endings, and with D3 chose the arrangement, and but for magnetic metals and some other magnets set the film's thinning and inner displacements and each slab's far face, which DFT holds as they are. r²SCAN+rVV10 in our DFT code (PAW, 480 eV, dipole correction) relaxed up to 6 Å on each side of the interface, and the same atoms of each slab alone, for up to three pairs of endings. The values are those of the pair with the highest work of separation less the cost of its two cuts, which is the potential's less what the bare slabs gain in DFT. Band edges are those of the unstrained bulk crystals in HSE06, plus any spin–orbit shift from r²SCAN in VASP, lined up by the atoms' potentials in each slab's middle, and followed to the interface along any field there.", "check_against_measurements": {"summary": "The barriers were compared with published measurements on 249 pairs, whatever face was measured and with a pair's two barriers related by its measured gap, and were 0.45 eV off for electrons and 0.53 for holes (root mean square), with the largest misses on wide gaps. Their differences between two substrates under one metal beat predicting none, though for electrons only narrowly without the gaps of over 5 eV, but those between two metals on one substrate didn't: they were 0.44 eV off against 0.38, though 70% of those measured at 0.2 eV or more had the right sign. The works were compared with those of 62 pairs, mostly from liquid drops on ceramics or glass and then raised by 28% (the median by which the solid metals' calculated surface energies exceed their liquids' measured surface tensions), and were 0.76 J/m² too high on average, most of all on nitrides, SiC and diamond, and their differences were worse than predicting none (1.04 against 0.54 J/m²). The dipole is unchecked. Where two metals' barriers were calculated to differ by 0.65 eV or more, the measured difference was typically a third of that, so a ranking of metals is the calculation's, and may not hold in real contacts. The 25 electron barriers that were calculated at 0.6 eV or less, with 1.5 eV or more for holes, were 0.5 eV too low on average. About a fifth of the library was added after this comparison: most of its magnets, ordered alloys and semimetals, every crystal of over 24 atoms, and those with Pr, Nd or a noble gas. Eleven electron barriers with those metals, seven of them Cr's, were then 0.77 eV off, or 0.43 without Cr on BN, which was 2.2 eV too low. Three more were stopped unfinished.", "properties": {"electron barrier": {"bar": "missed, with an error in a change of substrate of 0.63 eV, against a bar of 0.40 and 1.31 for predicting no change", "least_change_taken_as_resolved": "0.65 eV"}, "hole barrier": {"bar": "missed, with an error in a change of substrate of 0.80 eV, against a bar of 0.40 and 1.71 for predicting no change", "least_change_taken_as_resolved": "0.8 eV"}}, "failed": {"a barrier's change between two metals on one substrate": "an error of 0.44 eV, against a bar of 0.40 and 0.38 for predicting no change", "work of separation": "an error in a change of 1.04 J/m², against a bar of 0.45 and 0.54 for predicting no change"}}, "known_limit": "Against measurements of liquid metals on crystals with a gap, this method's works of separation did worse than predicting no change. They are those of ideal, clean faces, and can be many times the measured ones, above all on diamond, SiC and nitrides. Our DFT code often warns that a k-mesh, which is shifted off Γ, lacks the crystal's symmetry. For 107 bulk crystals with that warning, the HSE06 gaps were within 0.1 eV of VASP's. Its effect on the slabs is untested.", "warnings": ["Nothing tests how far the two crystals would react in time, or whether this interface could be grown. Other faces, endings or oxygen contents can give very different values."], "caution": "Some of these results are doubtful; see the notes after them.", "substrate": {"formula": "AgGaSe2", "space_group": "I-42d", "lattice_lengths_A": [5.982, 5.982, 10.955], "face": "(110)", "cells_in_the_ending": 1, "outer_planes_before_relaxing": "AgGaSe₂, AgGaSe₂ at 2.2 Å", "on_the_relaxed_bare_face": "each element's outermost atom lies at a depth of 0.0 Å for Se, 1.1 Å for Ag and 1.1 Å for Ga", "hse06_gap_eV": 1.39, "r2scan_rvv10_gap_without_spin_orbit_coupling_eV": 0.83, "spin_orbit_coupling_included": true, "bare_ionisation_energy_eV": 5.96, "bare_electron_affinity_eV": 4.57}, "film": {"formula": "ScSb", "space_group": "Fm-3m", "lattice_lengths_A": [5.872, 5.872, 5.872], "face": "(100)", "cells_in_the_ending": 1, "outer_planes_before_relaxing": "ScSb, ScSb at 2.9 Å", "on_the_relaxed_bare_face": "each element's outermost atom lies at a depth of 0.0 Å for Sb and 0.3 Å for Sc", "note": "The lattice lengths are the unstrained crystal's, and the bare levels the strained film's.", "bare_work_function_eV": 4.31}, "fit": "8 cells of ScSb(100) on 3 of AgGaSe₂(110), with [01-1] along [1-10], in 139.0 Å² and 196 atoms; the film is strained by +1.9% and −1.1% in the plane and +0.1% along its normal", "values": {"electron_barrier_eV": 0.2, "hole_barrier_eV": 1.19, "work_of_separation_J_per_m2": 0.76, "shortest_distance_across_A": 2.61, "interface_dipole_eV": -0.46}, "standard_errors": {"electron_barrier_eV": 0.2, "hole_barrier_eV": 0.2, "interface_dipole_eV": 0.2}, "definitions": {"electron_barrier_eV": "The substrate's conduction edge less the Fermi level.", "hole_barrier_eV": "The Fermi level less the substrate's valence edge.", "work_of_separation_J_per_m2": "The energy to part the interface into two relaxed slabs, with the film still strained.", "shortest_distance_across_A": "The shortest distance between an atom of the substrate and one of the film.", "interface_dipole_eV": "How far joining raises the film's levels against the substrate's, from where a common vacuum level puts them.", "standard_errors": "Rough allowances for tied endings, a field in a slab, charge in r²SCAN's bands or a semimetal's gap on the k-mesh. They aren't statistical, and leave out the method's own error."}, "search": ["the learned potential PET-MAD, with D3's dispersion, relaxed 32 placings, and has a work of separation of 0.84 J/m² for this one", "AgGaSe₂ ends, before relaxing and in one cell of its face, in AgGaSe₂, AgGaSe₂ at 2.2 Å", "ScSb ends, before relaxing and in one cell of its face, in ScSb, ScSb at 2.9 Å"], "other_endings": [], "bonding": "shortest distance across 2.61 Å (Sc–Se, the film's atom first); contacts within 1.17 times their covalent radii and 0.7 Å of both atoms' shortest: Sc–Se 4.3 per nm² at 2.61–2.95 Å, Sb–Ga 2.2 per nm² at 2.65–2.74 Å, Sb–Ag 2.2 per nm² at 2.72–2.76 Å, Sc–Ag 1.4 per nm² at 3.17–3.24 Å", "structure": {"cell_A": [[5.17, 6.695, 0.0], [-15.591, 6.695, 0.0], [0.0, 0.0, 48.0]], "symbols": "Se Ag Ga Se Se Ag Ga Se Se Ag Ga Se Se Ag Ga Se Se Ag Ga Se Se Ag Ga Se Se Ag Ga Se Se Ag Ga Se Se Ag Ga Se Se Ag Ga Se Se Ag Ga Se Se Ag Ga Se Se Ag Ga Se Se Ag Ga Se Se Ag Ga Se Se Ag Ga Se Se Ag Ga Se Se Ag Ga Se Se Ag Ga Se Se Ag Ga Se Se Ag Ga Se Se Ag Ga Se Se Ag Ga Se Se Ag Ga Se Se Ag Ga Se Se Ag Ga Se Se Ag Ga Se Se Ag Ga Se Se Ag Ga Se Se Ag Ga Se Se Ag Ga Se Se Ag Ga Se Se Ag Ga Se Sc Sb Sc Sb Sc Sb Sc Sb Sc Sb Sc Sb Sc Sb Sc Sb Sc Sb Sc Sb Sc Sb Sc Sb Sc Sb Sc Sb Sc Sb Sc Sb Sc Sb Sc Sb Sc Sb Sc Sb Sc Sb Sc Sb Sc Sb Sc Sb Sc Sb Sc Sb Sc Sb Sc Sb Sc Sb Sc Sb Sc Sb Sc Sb", "substrate_atoms": 132, "positions_from_the_learned_potential_A": [[-10.95, 6.03, 7.38], [-6.35, 10.48, 8.48], [-2.22, 6.89, 8.5], [-8.67, 9.19, 8.04], [-9.32, 12.53, 9.94], [-4.92, 6.54, 9.8], [-7.82, 3.42, 10.05], [-4.9, 9.23, 10.24], [-8.4, 9.34, 12.04], [-1.77, 6.71, 12.18], [-6.09, 10.03, 12.17], [-11.15, 5.75, 12.26], [-5.08, 9.1, 14.15], [-7.8, 3.35, 14.28], [-5.21, 6.7, 14.28], [-9.26, 12.66, 14.41], [-10.97, 5.96, 16.27], [-6.09, 10.04, 16.4], [-1.75, 6.7, 16.4], [-8.54, 9.1, 16.53], [-9.42, 12.45, 18.38], [-5.21, 6.7, 18.51], [-7.8, 3.35, 18.51], [-4.92, 9.31, 18.64], [-8.38, 9.31, 20.5], [-1.75, 6.7, 20.63], [-6.09, 10.04, 20.63], [-11.13, 5.76, 20.76], [-5.08, 9.1, 22.61], [-7.8, 3.35, 22.74], [-5.21, 6.7, 22.74], [-9.26, 12.66, 22.87], [-10.89, 5.81, 24.65], [-5.9, 9.83, 25.11], [-1.79, 6.72, 24.84], [-8.48, 9.1, 25.0], [-9.48, 12.55, 26.8], [-5.2, 6.76, 27.09], [-7.75, 3.34, 27.2], [-4.91, 9.36, 27.55], [-8.59, 9.54, 28.94], [-8.88, 6.75, 29.12], [-6.39, 10.58, 29.11], [-11.56, 6.24, 28.97], [2.89, 6.03, 7.38], [2.32, 3.78, 8.48], [-9.14, 6.89, 8.5], [0.0, 2.49, 8.04], [-0.65, 5.83, 9.94], [-11.84, 6.54, 9.8], [-9.57, 10.12, 10.05], [-11.82, 9.23, 10.24], [0.27, 2.64, 12.04], [-8.69, 6.71, 12.18], [-13.01, 10.03, 12.17], [2.69, 5.75, 12.26], [-12.0, 9.1, 14.15], [-9.55, 10.04, 14.28], [-12.13, 6.7, 14.28], [-0.59, 5.96, 14.41], [2.87, 5.96, 16.27], [2.58, 3.35, 16.4], [-8.67, 6.7, 16.4], [0.13, 2.41, 16.53], [-0.75, 5.76, 18.38], [-12.13, 6.7, 18.51], [-9.55, 10.04, 18.51], [-11.84, 9.31, 18.64], [0.29, 2.61, 20.5], [-8.67, 6.7, 20.63], [2.58, 3.35, 20.63], [2.71, 5.76, 20.76], [-12.0, 9.1, 22.61], [-9.55, 10.04, 22.74], [-12.13, 6.7, 22.74], [-0.59, 5.96, 22.87], [2.94, 5.81, 24.57], [-12.97, 9.88, 24.88], [-8.64, 6.67, 24.91], [0.15, 2.4, 24.91], [-0.72, 5.75, 26.76], [-12.26, 6.9, 26.49], [-9.6, 10.15, 26.86], [-11.85, 9.4, 27.14], [0.3, 2.64, 28.83], [5.01, 6.65, 29.05], [2.52, 3.63, 29.02], [2.46, 5.99, 28.98], [-4.03, 6.03, 7.38], [-4.6, 3.78, 8.48], [4.7, 6.89, 8.5], [-1.75, 9.19, 8.04], [-7.57, 5.83, 9.94], [2.0, 6.54, 9.8], [-0.9, 3.42, 10.05], [-3.15, 2.53, 10.24], [-1.48, 9.34, 12.04], [-0.02, 0.01, 12.18], [-4.34, 3.34, 12.17], [-4.23, 5.75, 12.26], [-3.33, 2.41, 14.15], [-0.88, 3.35, 14.28], [1.71, 6.7, 14.28], [-7.51, 5.96, 14.41], [-4.05, 5.96, 16.27], [-4.34, 3.35, 16.4], [-0.0, 0.0, 16.4], [-1.62, 9.1, 16.53], [-7.67, 5.76, 18.38], [1.71, 6.7, 18.51], [-0.88, 3.35, 18.51], [-3.17, 2.61, 18.64], [-1.46, 9.31, 20.5], [-0.0, 0.0, 20.63], [-4.34, 3.35, 20.63], [-4.21, 5.76, 20.76], [-3.33, 2.41, 22.61], [-0.88, 3.35, 22.74], [1.71, 6.7, 22.74], [-7.51, 5.96, 22.87], [-4.1, 6.01, 24.78], [-4.48, 3.4, 24.77], [-0.03, 0.02, 24.8], [-1.74, 9.14, 25.09], [-7.65, 5.78, 27.02], [1.68, 6.72, 26.58], [-0.88, 3.36, 26.83], [-3.1, 2.56, 26.9], [-1.06, 9.05, 28.9], [-1.4, 6.41, 29.25], [-3.94, 3.2, 29.05], [-3.9, 5.57, 29.09], [-6.1, 4.75, 40.33], [-0.59, 8.51, 40.62], [-0.59, 8.51, 37.59], [-6.1, 4.74, 37.5], [-6.08, 4.73, 34.63], [-0.58, 8.51, 34.62], [-0.76, 8.53, 31.65], [-6.14, 4.74, 31.73], [-3.51, 8.09, 40.33], [-3.18, 5.16, 40.62], [-3.18, 5.16, 37.59], [-3.51, 8.09, 37.5], [-3.48, 8.07, 34.6], [-3.17, 5.15, 34.63], [-3.22, 5.3, 31.63], [-3.62, 8.19, 31.66], [-9.35, 7.26, 40.33], [-9.02, 4.33, 40.62], [-9.02, 4.32, 37.59], [-9.35, 7.25, 37.5], [-9.36, 7.26, 34.65], [-9.02, 4.32, 34.76], [-8.92, 4.36, 31.97], [-9.27, 7.24, 31.78], [-6.77, 10.6, 40.33], [-6.43, 7.67, 40.62], [-6.43, 7.67, 37.59], [-6.76, 10.6, 37.5], [-6.77, 10.63, 34.65], [-6.42, 7.69, 34.75], [-6.41, 7.54, 31.94], [-6.61, 10.45, 31.75], [-12.6, 9.77, 40.33], [-12.27, 6.84, 40.62], [-12.27, 6.83, 37.59], [-12.6, 9.76, 37.5], [-12.62, 9.8, 34.56], [-12.27, 6.86, 34.59], [-12.16, 6.69, 31.58], [-12.48, 9.64, 31.5], [-10.02, 13.12, 40.33], [-9.68, 10.18, 40.62], [-9.68, 10.18, 37.59], [-10.02, 13.11, 37.5], [-10.02, 13.12, 34.58], [-9.69, 10.19, 34.59], [-9.55, 10.17, 31.63], [-9.9, 13.07, 31.67], [-0.26, 5.58, 40.33], [0.07, 2.65, 40.62], [0.07, 2.65, 37.59], [-0.26, 5.58, 37.5], [-0.27, 5.59, 34.55], [0.06, 2.65, 34.54], [0.03, 2.65, 31.57], [-0.25, 5.59, 31.61], [-2.85, 2.24, 40.33], [2.66, 6.0, 40.62], [2.66, 6.0, 37.59], [-2.85, 2.23, 37.5], [-2.87, 2.25, 34.54], [2.65, 6.03, 34.56], [2.73, 5.98, 31.56], [-2.92, 2.26, 31.39]], "relaxed_positions_A": [[-10.95, 6.03, 7.38], [-6.35, 10.48, 8.48], [-2.22, 6.89, 8.5], [-8.67, 9.19, 8.04], [-9.32, 12.53, 9.94], [-4.92, 6.54, 9.8], [-7.82, 3.42, 10.05], [-4.9, 9.23, 10.24], [-8.4, 9.34, 12.04], [-1.77, 6.71, 12.18], [-6.09, 10.03, 12.17], [-11.15, 5.75, 12.26], [-5.08, 9.1, 14.15], [-7.8, 3.35, 14.28], [-5.21, 6.7, 14.28], [-9.26, 12.66, 14.41], [-10.97, 5.96, 16.27], [-6.09, 10.04, 16.4], [-1.75, 6.7, 16.4], [-8.54, 9.1, 16.53], [-9.42, 12.45, 18.38], [-5.21, 6.7, 18.51], [-7.8, 3.35, 18.51], [-4.92, 9.31, 18.64], [-8.38, 9.31, 20.5], [-1.75, 6.7, 20.63], [-6.09, 10.04, 20.63], [-11.13, 5.76, 20.76], [-5.08, 9.1, 22.61], [-7.8, 3.35, 22.74], [-5.21, 6.7, 22.74], [-9.26, 12.66, 22.87], [-10.88, 5.81, 24.64], [-5.91, 9.83, 25.12], [-1.79, 6.72, 24.85], [-8.48, 9.1, 24.99], [-9.47, 12.54, 26.8], [-5.2, 6.77, 27.08], [-7.75, 3.34, 27.21], [-4.91, 9.37, 27.54], [-8.57, 9.51, 28.92], [-8.87, 6.71, 29.12], [-6.39, 10.6, 29.11], [-11.55, 6.25, 28.96], [2.89, 6.03, 7.38], [2.32, 3.78, 8.48], [-9.14, 6.89, 8.5], [0.0, 2.49, 8.04], [-0.65, 5.83, 9.94], [-11.84, 6.54, 9.8], [-9.57, 10.12, 10.05], [-11.82, 9.23, 10.24], [0.27, 2.64, 12.04], [-8.69, 6.71, 12.18], [-13.01, 10.03, 12.17], [2.69, 5.75, 12.26], [-12.0, 9.1, 14.15], [-9.55, 10.04, 14.28], [-12.13, 6.7, 14.28], [-0.59, 5.96, 14.41], [2.87, 5.96, 16.27], [2.58, 3.35, 16.4], [-8.67, 6.7, 16.4], [0.13, 2.41, 16.53], [-0.75, 5.76, 18.38], [-12.13, 6.7, 18.51], [-9.55, 10.04, 18.51], [-11.84, 9.31, 18.64], [0.29, 2.61, 20.5], [-8.67, 6.7, 20.63], [2.58, 3.35, 20.63], [2.71, 5.76, 20.76], [-12.0, 9.1, 22.61], [-9.55, 10.04, 22.74], [-12.13, 6.7, 22.74], [-0.59, 5.96, 22.87], [2.94, 5.83, 24.58], [-12.99, 9.91, 24.88], [-8.64, 6.68, 24.91], [0.14, 2.41, 24.91], [-0.74, 5.76, 26.79], [-12.26, 6.9, 26.49], [-9.61, 10.14, 26.86], [-11.86, 9.41, 27.12], [0.32, 2.61, 28.8], [4.99, 6.63, 29.05], [2.53, 3.63, 29.01], [2.45, 5.99, 28.97], [-4.03, 6.03, 7.38], [-4.6, 3.78, 8.48], [4.7, 6.89, 8.5], [-1.75, 9.19, 8.04], [-7.57, 5.83, 9.94], [2.0, 6.54, 9.8], [-0.9, 3.42, 10.05], [-3.15, 2.53, 10.24], [-1.48, 9.34, 12.04], [-0.02, 0.01, 12.18], [-4.34, 3.34, 12.17], [-4.23, 5.75, 12.26], [-3.33, 2.41, 14.15], [-0.88, 3.35, 14.28], [1.71, 6.7, 14.28], [-7.51, 5.96, 14.41], [-4.05, 5.96, 16.27], [-4.34, 3.35, 16.4], [0.0, 0.0, 16.4], [-1.62, 9.1, 16.53], [-7.67, 5.76, 18.38], [1.71, 6.7, 18.51], [-0.88, 3.35, 18.51], [-3.17, 2.61, 18.64], [-1.46, 9.31, 20.5], [0.0, 0.0, 20.63], [-4.34, 3.35, 20.63], [-4.21, 5.76, 20.76], [-3.33, 2.41, 22.61], [-0.88, 3.35, 22.74], [1.71, 6.7, 22.74], [-7.51, 5.96, 22.87], [-4.1, 6.01, 24.77], [-4.5, 3.39, 24.78], [-0.03, 0.03, 24.81], [-1.75, 9.13, 25.08], [-7.65, 5.77, 26.99], [1.65, 6.73, 26.58], [-0.89, 3.37, 26.84], [-3.11, 2.56, 26.9], [-1.08, 9.04, 28.9], [-1.42, 6.4, 29.32], [-3.96, 3.22, 29.04], [-3.92, 5.59, 29.11], [-6.09, 4.75, 40.36], [-0.59, 8.52, 40.65], [-0.59, 8.51, 37.62], [-6.09, 4.75, 37.53], [-6.06, 4.73, 34.67], [-0.57, 8.5, 34.64], [-0.73, 8.53, 31.66], [-6.13, 4.74, 31.8], [-3.51, 8.1, 40.36], [-3.17, 5.17, 40.65], [-3.17, 5.16, 37.62], [-3.51, 8.1, 37.53], [-3.49, 8.07, 34.64], [-3.17, 5.15, 34.66], [-3.23, 5.27, 31.66], [-3.58, 8.16, 31.72], [-9.34, 7.26, 40.36], [-9.01, 4.33, 40.65], [-9.01, 4.33, 37.62], [-9.34, 7.26, 37.53], [-9.35, 7.26, 34.67], [-9.01, 4.32, 34.77], [-8.91, 4.34, 31.98], [-9.25, 7.21, 31.8], [-6.76, 10.61, 40.36], [-6.42, 7.68, 40.65], [-6.42, 7.67, 37.62], [-6.76, 10.61, 37.53], [-6.75, 10.62, 34.68], [-6.42, 7.68, 34.76], [-6.4, 7.55, 31.96], [-6.61, 10.47, 31.77], [-12.6, 9.77, 40.36], [-12.26, 6.84, 40.65], [-12.26, 6.84, 37.62], [-12.59, 9.77, 37.53], [-12.61, 9.78, 34.59], [-12.26, 6.85, 34.61], [-12.14, 6.71, 31.58], [-12.48, 9.66, 31.51], [-10.01, 13.12, 40.36], [-9.68, 10.19, 40.65], [-9.67, 10.19, 37.62], [-10.01, 13.12, 37.53], [-10.02, 13.12, 34.57], [-9.68, 10.19, 34.6], [-9.54, 10.13, 31.63], [-9.89, 13.04, 31.66], [-0.26, 5.59, 40.36], [0.08, 2.66, 40.65], [0.08, 2.65, 37.62], [-0.25, 5.58, 37.53], [-0.27, 5.59, 34.56], [0.06, 2.66, 34.56], [0.06, 2.62, 31.56], [-0.25, 5.58, 31.63], [-2.84, 2.24, 40.36], [2.66, 6.0, 40.65], [2.66, 6.0, 37.62], [-2.84, 2.24, 37.53], [-2.86, 2.25, 34.57], [2.65, 6.01, 34.59], [2.73, 5.99, 31.57], [-2.9, 2.26, 31.37]], "largest_force_eV_per_A": 0.045}, "notes_on_the_results": {"warnings": ["The Fermi level has reached r²SCAN's own conduction band, whose carriers hold it back, so the barriers are less sure. The edges are read just behind the relaxed atoms."]}, "run_times": ["structure search with the learned potential PET-MAD and D3 (196 atoms): 275 s on 16 vCPUs (Intel Xeon).", "r²SCAN+rVV10 potentials and edges of a bulk crystal in our DFT code (8 atoms): 7 s on 16 vCPUs (Intel Xeon).", "HSE06 band edges of a bulk crystal in our DFT code (8 atoms): 15 s on 16 vCPUs (AMD EPYC).", "r²SCAN+rVV10 relaxation of a slab in our DFT code, 3 runs (64 to 196 atoms): 40 to 1,141 s each on 16 vCPUs (Intel Xeon).", "r²SCAN+rVV10 single point of a slab in our DFT code (196 atoms): 290 s on 60 vCPUs (AMD EPYC).", "r²SCAN+rVV10 single point of a slab in our DFT code, 2 runs (64 to 132 atoms): 29 to 127 s each on 16 vCPUs (AMD EPYC, Intel Xeon)."]}